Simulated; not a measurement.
{"formula": "ScSn", "space_group": "I4_1/amd", "property": "plasma frequency and Fermi velocity", "method": {"name": "r²SCAN", "program": "The DFT code and BoltzTraP2 26.3.1", "known_error": "In our tests on 28 metals, its plasma frequencies missed the measured ones by 13% in the median and were mostly too high, most of all in the magnets Fe and FeSn, at 1.7 and 2.6 times the measured."}, "notes": ["BoltzTraP2 interpolated the bands from 525 irreducible k-points. The sums over the Fermi surface are at 300 K, without spin–orbit coupling. The plasma frequency is Drude's, unscreened. All electrons are taken to have one mean free path λ, which isn't calculated. Correlations that make electrons heavier are left out."], "caution": "The crystal's structure or ground state is in some doubt; see the notes after the results.", "structure": {"origin_choice": 2, "cell": {"a": 4.219, "c": 10.188}, "sites": [["Sc", "4a", 0, 0.75, 0.125], ["Sn", "4b", 0, 0.25, 0.375]], "relaxed_in": "r²SCAN", "starting_structure": "a guess, made by putting other elements into another crystal's structure, and relaxing or resizing it with learned potentials"}, "values": {"plasma_frequency_eV": 3.11, "rms_fermi_velocity_1e5_m_per_s": 5.63, "resistivity_times_mean_free_path_1e-16_ohm_m2": 29.4, "lowest_plasma_frequency_eV": 2.76, "highest_plasma_frequency_eV": 3.28, "resistivity_times_mean_free_path_along_best_axis_1e-16_ohm_m2": 26.7, "resistivity_times_mean_free_path_along_worst_axis_1e-16_ohm_m2": 36.8}, "ground_state": {"method": "r²SCAN", "program": "dft", "energy_above_hull_meV_per_atom": 0, "magnetic_order": "none"}, "notes_on_the_results": {"notes": ["The plasma frequency is 3.28 eV in the ab plane and 2.76 along c, with a root mean square of 3.11. On their own k-mesh, these sums have 0.27 states per eV and atom at the Fermi level.", "The resistivity times λ is 26.7 × 10⁻¹⁶ Ω m² in the ab plane and 36.8 along c, with a harmonic mean of 29.4.", "The remaining notes are on the crystal's structure and ground state.", "Learned potentials relaxed some other structures of this formula and put them higher, and DFT didn't calculate them, so one may still be lower."]}, "run_times": {"this_property": ["r²SCAN single point with band energies, 5 runs (4 atoms, 512 k-points): from 12 s to 25 s (both of those: bands at 320 k-points) on 4 vCPUs (AMD EPYC), summing to 96 s.", "BoltzTraP2, band interpolation and Boltzmann transport, 3 runs (4 atoms, 5 bands): from 4 s (210 irreducible k-points) to 5 s (525 irreducible k-points) on 4 vCPUs (Intel Xeon), summing to 14 s.", "Together these used 7.3 vCPU-minutes."]}}